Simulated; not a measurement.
{"material": "I4/mcm Ba₃SiO₅(112) on Fm-3m Xe(110)", "family": "junctions of semiconductors and insulators", "design": {"substrate": "Xe", "film": "Ba3SiO5", "fit": 1}, "method": "One abrupt interface between two stoichiometric slabs in vacuum, at 0 K, with the film strained to the substrate. Indices are on the axes of each space group's standard setting. Each crystal was relaxed beforehand in r²SCAN+rVV10 in VASP. The learned potential PET-MAD ranked its faces and endings, and with D3 chose the arrangement, and but for magnetic metals and some other magnets set the film's thinning and inner displacements and each slab's far face, which DFT holds as they are. r²SCAN+rVV10 in our DFT code (PAW, 480 eV, dipole correction) relaxed up to 6 Å on each side of the interface, and the same atoms of each slab alone, for up to three pairs of endings. The values are those of the pair with the highest work of separation less the cost of its two cuts, which is the potential's less what the bare slabs gain in DFT. Band edges are those of the unstrained bulk crystals in HSE06, plus any spin–orbit shift from r²SCAN in VASP, lined up by the atoms' potentials in each slab's middle, and followed to the interface along any field there.", "check_against_measurements": {"summary": "The valence offsets were compared with published measurements on 103 pairs, whatever face was measured, and the conduction offsets on 40, many of them derived from measured gaps. They were 0.91 and 0.93 eV off (root mean square). Half of the valence offsets were within 0.38 eV, but 19 missed by over 1 eV, and the worst by 3.9 eV. Sorted afterwards, those with a face that is said to be made neutral by a partly filled plane, or with a warning of a field, did no better than predicting no change, and those with a gap of over 6 eV were about 1.2 eV off. The work and the dipole are unchecked. About a fifth of the library was added after this comparison: most of its magnets, ordered alloys and semimetals, every crystal of over 24 atoms, and those with Pr, Nd or a noble gas.", "properties": {"valence offset": {"bar": "missed, with a mean error in a change of 0.92 eV, against a bar of 0.35 and 1.76 for predicting no change", "least_change_taken_as_resolved": "0.95 eV"}, "conduction offset": {"bar": "missed, with a mean error in a change of 0.70 eV, against a bar of 0.35 and 1.42 for predicting no change", "least_change_taken_as_resolved": "0.95 eV"}}}, "known_limit": "Our DFT code often warns that a k-mesh, which is shifted off Γ, lacks the crystal's symmetry. For 107 bulk crystals with that warning, the HSE06 gaps were within 0.1 eV of VASP's. Its effect on the slabs is untested.", "warnings": ["Nothing tests how far the two crystals would react in time, or whether this interface could be grown. Other faces, endings or oxygen contents can give very different values."], "caution": "Some of these results are doubtful; see the notes after them.", "substrate": {"formula": "Xe", "space_group": "Fm-3m", "lattice_lengths_A": [6.121, 6.121, 6.121], "face": "(110)", "cells_in_the_ending": 1, "outer_planes_before_relaxing": "Xe, Xe at 2.2 Å", "hse06_gap_eV": 6.97, "r2scan_rvv10_gap_without_spin_orbit_coupling_eV": 6.83, "spin_orbit_coupling_included": true, "bare_ionisation_energy_eV": 7.96, "bare_electron_affinity_eV": 0.99}, "film": {"formula": "Ba3SiO5", "space_group": "I4/mcm", "lattice_lengths_A": [7.252, 7.252, 11.241], "face": "(112)", "cells_in_the_ending": 1, "outer_planes_before_relaxing": "Ba₂O, BaO₂ at 1.3 Å, O at 1.6 Å, Si₂O₂ at 1.9 Å (the cut goes through a plane of Ba₄O₂, and leaves it partly filled, with Ba₂O)", "on_the_relaxed_bare_face": "each element's outermost atom lies at a depth of 0.0 Å for Ba, 0.1 Å for O and 1.7 Å for Si", "note": "The lattice lengths are the unstrained crystal's, and the bare levels the strained film's.", "hse06_gap_eV": 4.94, "r2scan_rvv10_gap_without_spin_orbit_coupling_eV": 3.93, "spin_orbit_coupling_included": true, "bare_ionisation_energy_eV": 3.32, "bare_electron_affinity_eV": -1.62}, "fit": "1 cell of Ba₃SiO₅(112) on 3 of Xe(110), with [11-1] along [1-1-2], in 79.5 Å² and 117 atoms; the film is strained by +3.4% and −1.5% in the plane and −0.5% along its normal", "values": {"valence_offset_eV": 4.31, "conduction_offset_eV": 2.28, "work_of_separation_J_per_m2": 0.23, "shortest_distance_across_A": 3.43, "interface_dipole_eV": -0.32, "alignment": "staggered (type II), with the lower conduction edge in Xe and the higher valence edge in Ba₃SiO₅"}, "standard_errors": {}, "definitions": {"valence_offset_eV": "The film's valence edge less the substrate's.", "conduction_offset_eV": "The film's conduction edge less the substrate's.", "work_of_separation_J_per_m2": "The energy to part the interface into two relaxed slabs, with the film still strained.", "shortest_distance_across_A": "The shortest distance between an atom of the substrate and one of the film.", "interface_dipole_eV": "How far joining raises the film's levels against the substrate's, from where a common vacuum level puts them."}, "search": ["the learned potential PET-MAD, with D3's dispersion, relaxed 32 placings, and has a work of separation of 0.16 J/m² for this one", "Ba₃SiO₅ ends, before relaxing and in one cell of its face, in Ba₂O, BaO₂ at 1.3 Å, O at 1.6 Å, Si₂O₂ at 1.9 Å (the cut goes through a plane of Ba₄O₂, and leaves it partly filled, with Ba₂O)"], "other_endings": [], "bonding": "shortest distance across 3.43 Å (O–Xe, the film's atom first); contacts within 1.17 times their covalent radii and 0.7 Å of both atoms' shortest: Ba–Xe 5.0 per nm² at 3.87–4.10 Å", "structure": {"cell_A": [[4.328, 6.121, 0.0], [-8.656, 6.121, 0.0], [0.0, 0.0, 51.2]], "symbols": "Xe Xe Xe Xe Xe Xe Xe Xe Xe Xe Xe Xe Xe Xe Xe Xe Xe Xe Xe Xe Xe Xe Xe Xe Xe Xe Xe Ba Ba O O O Ba O Si Si O O O Ba O O O Ba Ba Ba Ba O O O Ba O Si Si O O O Ba O O O Ba Ba Ba Ba O O O Ba O Si Si O O O Ba O O O Ba Ba Ba Ba O O O Ba O Si Si O O O Ba O O O Ba Ba Ba Ba O O O Ba O Si Si O O O Ba O O O Ba Ba", "substrate_atoms": 27, "positions_from_the_learned_potential_A": [[-4.35, 6.12, 6.69], [-2.19, 9.18, 8.95], [-4.35, 6.12, 11.16], [-2.16, 9.18, 13.38], [-4.33, 6.12, 15.54], [-2.16, 9.18, 17.71], [-4.32, 6.12, 19.86], [-2.16, 9.18, 22.07], [-4.25, 5.99, 24.02], [4.31, 6.12, 6.69], [2.14, 3.06, 8.95], [4.3, 6.12, 11.16], [2.16, 3.06, 13.38], [0.0, 0.0, 15.54], [2.16, 3.06, 17.71], [-8.63, 6.12, 19.97], [2.19, 3.1, 22.28], [-8.61, 6.13, 24.42], [-0.02, 6.12, 6.69], [-2.19, 3.06, 8.95], [-0.03, 6.12, 11.16], [-2.16, 3.06, 13.38], [0.0, 6.12, 15.54], [-2.16, 3.06, 17.71], [0.02, 6.1, 19.96], [-2.09, 3.01, 22.12], [-0.03, 6.26, 24.33], [-5.97, 7.9, 44.35], [-0.57, 7.48, 44.51], [-3.48, 7.04, 44.35], [2.78, 4.17, 43.22], [0.64, 5.69, 43.47], [3.21, 6.9, 43.4], [0.41, 2.95, 43.31], [1.2, 4.3, 42.84], [-3.16, 7.39, 42.79], [-3.37, 2.57, 43.07], [-7.18, 6.12, 43.08], [-2.12, 8.65, 42.67], [-5.03, 4.67, 42.55], [-4.59, 7.7, 42.03], [-2.48, 6.1, 42.03], [1.02, 4.37, 41.2], [-0.02, 7.2, 40.93], [-4.24, 10.22, 41.03], [-1.65, 3.78, 41.18], [-7.08, 7.64, 40.93], [3.06, 6.95, 40.8], [-4.05, 3.8, 39.82], [-6.2, 5.34, 39.82], [-3.64, 6.66, 39.61], [-2.14, 8.82, 39.42], [-5.53, 4.0, 39.13], [-1.18, 0.97, 39.15], [-5.52, 8.61, 39.15], [-1.19, 5.55, 39.15], [-0.26, 2.29, 38.85], [1.24, 4.4, 38.63], [1.65, 7.27, 38.49], [3.81, 5.74, 38.5], [-5.44, 4.13, 37.5], [-6.71, 6.94, 37.26], [-2.37, 3.88, 37.26], [-3.96, 9.59, 37.26], [-0.78, 7.35, 37.26], [-3.64, 6.68, 37.02], [2.25, 3.55, 36.03], [0.09, 5.08, 36.02], [2.67, 6.41, 35.88], [-0.15, 2.4, 35.67], [0.76, 3.72, 35.36], [-3.55, 6.81, 35.38], [0.77, 8.33, 35.38], [-3.55, 11.39, 35.37], [-2.63, 8.13, 35.08], [-5.45, 4.12, 34.86], [-5.04, 6.99, 34.72], [-2.88, 5.46, 34.72], [0.86, 3.85, 33.73], [-0.41, 6.66, 33.49], [-4.73, 9.72, 33.49], [-2.0, 3.19, 33.49], [-7.47, 7.07, 33.49], [2.65, 6.4, 33.25], [-4.44, 3.27, 32.26], [-6.6, 4.8, 32.25], [-4.02, 6.13, 32.11], [-2.51, 8.24, 31.9], [-1.6, 9.56, 31.59], [2.75, 6.56, 31.61], [-5.91, 8.03, 31.65], [-1.56, 5.05, 31.67], [-0.64, 1.75, 31.34], [0.86, 3.89, 31.15], [1.28, 6.75, 30.92], [3.43, 5.22, 30.93], [-1.51, 9.71, 29.95], [-7.18, 6.44, 29.69], [-2.76, 3.36, 29.8], [-4.35, 9.02, 29.82], [-1.12, 6.77, 29.58], [-3.82, 6.19, 29.56], [1.81, 2.85, 28.74], [-0.3, 4.43, 28.74], [2.26, 5.88, 28.22], [-0.64, 1.89, 28.08], [0.39, 3.16, 27.97], [-3.97, 6.24, 27.92], [0.6, 7.97, 27.75], [-4.23, 10.55, 27.71], [-3.19, 7.6, 27.45], [-1.65, 9.77, 27.32], [-5.56, 6.36, 27.52], [-3.4, 4.84, 27.31], [0.71, 3.53, 26.42], [-5.46, 8.77, 26.39], [-2.19, 3.03, 26.22]], "relaxed_positions_A": [[-4.35, 6.12, 6.69], [-2.19, 9.18, 8.95], [-4.35, 6.12, 11.16], [-2.16, 9.18, 13.38], [-4.33, 6.12, 15.54], [-2.16, 9.18, 17.71], [-4.33, 6.12, 19.85], [-2.2, 9.16, 22.11], [-4.25, 5.95, 24.03], [4.31, 6.12, 6.69], [2.14, 3.06, 8.95], [4.3, 6.12, 11.16], [2.16, 3.06, 13.38], [0.0, 0.0, 15.54], [2.16, 3.06, 17.71], [-8.63, 6.12, 19.98], [2.17, 3.14, 22.36], [-8.55, 6.25, 24.62], [-0.02, 6.12, 6.69], [-2.19, 3.06, 8.95], [-0.03, 6.12, 11.16], [-2.16, 3.06, 13.38], [0.0, 6.12, 15.54], [-2.16, 3.06, 17.71], [0.01, 6.1, 19.97], [-2.09, 2.99, 22.11], [-0.06, 6.29, 24.51], [-5.97, 7.91, 44.31], [-0.57, 7.49, 44.47], [-3.47, 7.04, 44.31], [2.78, 4.18, 43.18], [0.64, 5.69, 43.43], [3.21, 6.9, 43.36], [0.41, 2.95, 43.27], [1.2, 4.3, 42.8], [-3.16, 7.39, 42.76], [-3.37, 2.58, 43.04], [-7.18, 6.12, 43.04], [-2.12, 8.65, 42.63], [-5.03, 4.67, 42.51], [-4.59, 7.7, 42.0], [-2.48, 6.11, 42.0], [1.02, 4.37, 41.17], [-0.02, 7.2, 40.89], [-4.24, 10.22, 41.0], [-1.65, 3.79, 41.14], [-7.08, 7.65, 40.9], [3.06, 6.95, 40.76], [-4.05, 3.81, 39.79], [-6.2, 5.35, 39.78], [-3.64, 6.66, 39.57], [-2.14, 8.82, 39.39], [-5.53, 4.01, 39.1], [-1.18, 0.97, 39.12], [-5.52, 8.61, 39.11], [-1.19, 5.55, 39.11], [-0.26, 2.29, 38.81], [1.24, 4.4, 38.6], [1.65, 7.27, 38.45], [3.81, 5.74, 38.46], [-5.44, 4.13, 37.47], [-6.71, 6.94, 37.22], [-2.37, 3.88, 37.22], [-3.96, 9.59, 37.22], [-0.78, 7.35, 37.22], [-3.64, 6.68, 36.98], [2.25, 3.55, 36.0], [0.09, 5.08, 35.98], [2.67, 6.41, 35.85], [-0.15, 2.41, 35.63], [0.76, 3.73, 35.33], [-3.55, 6.81, 35.35], [0.77, 8.33, 35.34], [-3.55, 11.39, 35.34], [-2.63, 8.13, 35.04], [-5.45, 4.12, 34.83], [-5.04, 6.99, 34.68], [-2.88, 5.46, 34.69], [0.86, 3.85, 33.7], [-0.41, 6.66, 33.45], [-4.73, 9.72, 33.45], [-2.0, 3.19, 33.45], [-7.47, 7.07, 33.45], [2.65, 6.4, 33.21], [-4.44, 3.27, 32.23], [-6.6, 4.8, 32.21], [-4.02, 6.13, 32.08], [-2.51, 8.25, 31.86], [-1.6, 9.57, 31.56], [2.75, 6.56, 31.57], [-5.91, 8.03, 31.6], [-1.56, 5.04, 31.61], [-0.64, 1.75, 31.29], [0.86, 3.89, 31.12], [1.27, 6.75, 30.89], [3.42, 5.23, 30.88], [-1.51, 9.71, 29.91], [-7.18, 6.44, 29.67], [-2.78, 3.35, 29.79], [-4.34, 9.02, 29.8], [-1.13, 6.76, 29.54], [-3.84, 6.19, 29.52], [1.82, 2.86, 28.69], [-0.32, 4.42, 28.69], [2.26, 5.87, 28.23], [-0.62, 1.87, 28.02], [0.39, 3.15, 27.92], [-3.98, 6.24, 27.88], [0.62, 7.96, 27.7], [-4.23, 10.54, 27.66], [-3.19, 7.59, 27.4], [-1.64, 9.76, 27.31], [-5.56, 6.37, 27.47], [-3.42, 4.84, 27.27], [0.7, 3.51, 26.37], [-5.46, 8.78, 26.38], [-2.19, 3.02, 26.21]], "largest_force_eV_per_A": 0.04}, "notes_on_the_results": {"warnings": ["Ba₃SiO₅'s bare levels, and so the dipole, are those of its partly filled plane, and may be far from a real surface's. So may the line-up, where the crystals hardly bond."]}, "run_times": ["structure search with the learned potential PET-MAD and D3 (117 atoms): 367 s on 16 vCPUs (Intel Xeon).", "r²SCAN+rVV10 potentials and edges of a bulk crystal in our DFT code, 2 runs (1 to 18 atoms): 4 to 9 s each on 16 vCPUs (AMD EPYC).", "HSE06 band edges of a bulk crystal in our DFT code, 2 runs (1 to 18 atoms): 6 to 22 s each on 16 vCPUs (AMD EPYC, Intel Xeon).", "r²SCAN+rVV10 relaxation of a slab in our DFT code, 3 runs (27 to 117 atoms): 38 to 297 s each on 16 vCPUs (AMD EPYC, Intel Xeon).", "r²SCAN+rVV10 single point of a slab in our DFT code, 3 runs (27 to 117 atoms): 16 to 213 s each on 16 vCPUs (AMD EPYC)."]}